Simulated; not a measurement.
{"formula": "CaAu2In5", "space_group": "Immm", "property": "orbital make-up of the electronic states", "method": {"name": "r²SCAN, with Löwdin's projections of the states", "program": "our DFT code", "known_error": "In our tests on 61 crystals, our DFT code and VASP agreed within 0.05 eV on a centre and 1 point on a share nine times in ten, but another choice of orbitals often changes a share by 10 to 60% of itself, and typically moves a centre by 0.1 eV, or by 0.3 for an early metal's d and 0.7 for a metal's p."}, "notes": ["Our DFT code projects the states on free atoms' orbitals, made orthogonal by Löwdin's method, and our own script averages over energy, so counts and shares are approximate.", "A shell's centre is the mean energy of the middle 80% of its filled states, over all its element's atoms, and its marks are the means around their 10% and 90% points. Its count includes its share of the bonds, so a formally empty shell has one too.", "Energies are from the Fermi level, and states are counted down to −12 eV, or −17 for In 5s and In 5p. A shell may have gaps between its marks, so its centre is a mean and needn't be a level. Weight in a distant band can pull a mark far out, and the centre too.", "Densities of states are of both spins, and are converged to about 5%, except beside narrow peaks and in dips. Those at the Fermi level are averaged over about 0.1 eV, so beside a steep edge they take in its tail.", "The rest of the states lies in shells that aren't named, such as most elements' outer s, or in no orbital, as between the atoms. Most metals' empty p shells aren't projected on, so their neighbours' counts and shares take in part of that weight.", "The empty d shell of Ca is projected on for the shares, and not for the counts.", "The d shell of Ca is wide enough to take in part of the neighbours' states, so its weight at the Fermi level can be too high.", "These states are calculated without spin–orbit coupling, which would split Au 5d and In 5p."], "structure": {"cell": {"a": 4.34, "b": 8.382, "c": 10.566}, "sites": [["Ca", "2a", 0, 0, 0], ["Au", "4j", 0.5, 0, 0.2276], ["In", "2d", 0.5, 0, 0.5], ["In", "8l", 0, 0.19, 0.3519]], "relaxed_in": "r²SCAN", "starting_structure": "a guess, made by putting other elements into a known structure and scaling its cell"}, "values": {"filled_shells": {"Au 5d": {"electrons_per_atom": 9.6, "centre_eV": -5.25, "lower_mark_eV": -6.1, "upper_mark_eV": -4.1}, "In 5s": {"electrons_per_atom": 1.2, "centre_eV": -5.68, "lower_mark_eV": -9.3, "upper_mark_eV": -1.5}, "In 5p": {"electrons_per_atom": 2.2, "centre_eV": -3.64, "lower_mark_eV": -8.0, "upper_mark_eV": -0.7}}, "states_at_the_fermi_level_per_eV_per_atom": 0.3, "mean_states_per_eV_per_atom_in_ranges_from_the_fermi_level": {"−1.5 to 0 eV": 0.35, "−0.3 to 0 eV": 0.31, "0 to 0.3 eV": 0.32, "0 to 1.5 eV": 0.37}, "shares_at_the_fermi_level_percent": {"In 5p": 55, "In 5s": 19, "Ca 3d": 8, "Au 5d": 5, "the rest": 13}, "states_at_the_fermi_level_per_eV_per_atom_of_its_element": {"Ca 3d": 0.19, "Au 5d": 0.061, "In 5s": 0.092, "In 5p": 0.27}}, "ground_state": {"method": "r²SCAN", "program": "our DFT code", "energy_above_hull_meV_per_atom": 70, "magnetic_order": "none"}, "notes_on_the_results": {"notes": ["Within 1.5 eV of the Fermi level the density of states, per eV and atom and averaged over about 0.1 eV, is highest (0.49) at +1.35 eV. Within 1.5 eV of the Fermi level it is lowest (0.29) at +0.45 eV."]}, "run_times": {"this_property": ["Our DFT code, r²SCAN single point with density of states, 2 runs (8 atoms, 9×9×9 k-mesh, 17×17×17 k-mesh for the density of states): 42 to 54 s each on 16 vCPUs (AMD EPYC).", "Of these, the runs added for the analysis of the shells (methods run: r²SCAN) used 11 vCPU-minutes.", "Of these, the runs added for the analysis of the Fermi level (methods run: r²SCAN) used 14 vCPU-minutes.", "A calculation may also rest on runs that weren't added for it."]}}